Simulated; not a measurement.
{"formula": "FrNaF2", "space_group": "P4/nmm", "property": "effective masses", "method": {"name": "r²SCAN without spin–orbit coupling or phonons, as the bare bands' conductivity masses, averaged over each edge's carriers at 300 K", "program": "The DFT code and BoltzTraP2 26.3.1", "known_error": "In our tests against HSE06 with spin–orbit coupling, r²SCAN's mean masses were 8% off for the electrons of 12 semiconductors and 13% off for the holes of nine, which were mostly too light."}, "notes": ["A carrier's mass is the harmonic mean over directions.", "The distance to the next band is the least at one k-point, among the states within 0.1 eV of the edge.", "Spin–orbit coupling on its heavy atoms can change the masses markedly.", "Values are capped at 50 mₑ. A heavier mass is only rough, and the interpolation's noise can make it far too light.", "The remaining notes are on the crystal's structure and ground state.", "Nearly all the compounds of Fr from which the hull is built are copies of like elements' compounds, so a missing competing phase is likelier than usual.", "The gap of a halide in r²SCAN is typically 25 to 35% too narrow, by our tests.", "With spin–orbit coupling a gap in r²SCAN is usually too narrow, so it needn't be nearer the real one than the gap without."], "structure": {"origin_choice": 2, "cell": {"a": 4.345, "c": 8.673}, "sites": [["Fr", "2c", 0.25, 0.25, 0.3181], ["Na", "2c", 0.25, 0.25, 0.9236], ["F", "2a", 0.75, 0.25, 0], ["F", "2c", 0.25, 0.25, 0.6677]], "relaxed_in": "r²SCAN", "starting_structure": "a guess, made by putting other elements into another crystal's structure, with its cell estimated from like compounds, by learned potentials and a fit to DFT's volumes"}, "values": {"electron_mass_mₑ": 0.4, "electron_masses_by_direction_mₑ": {"in the ab plane": 0.39, "along c": 0.41}, "electron_density_of_states_mass_mₑ": 0.39, "effective_density_of_conduction_states_at_300_K_per_cm3": 6.1e+18, "conduction_bottom_at": "Γ", "distance_to_the_next_conduction_band_eV": 1.05, "hole_mass_mₑ": 1.9, "hole_masses_by_direction_mₑ": {"in the ab plane": 1.3, "along c": "over 50"}, "hole_density_of_states_mass_mₑ": 7.1, "effective_density_of_valence_states_at_300_K_per_cm3": 4.7e+20, "valence_top_at": "A", "distance_to_the_next_valence_band_eV": 0.0}, "ground_state": {"method": "r²SCAN", "program": "dft", "energy_above_hull_meV_per_atom": 20, "magnetic_order": "none"}, "notes_on_the_results": {"notes": ["Holes, whose edge lies at A: 1.29 mₑ in the ab plane and over 130 along c, with a harmonic mean of 1.92. Their density-of-states mass, with all bands and valleys, is 7.07 mₑ. Two bands meet at the edge, to within 5 meV."]}, "run_times": {"this_property": ["r²SCAN single point with band energies, 2 runs (8 atoms, 64 k-points): 5 s (bands at 1 k-point) and 8 s (bands at 40 k-points) on 4 vCPUs (Intel Xeon).", "r²SCAN single point with band energies, 5 runs (8 atoms, 64 k-points): from 5 s (bands at 196 k-points) to 15 s (bands at 320 k-points) on 16 vCPUs, summing to 42 s.", "BoltzTraP2, band interpolation and Boltzmann transport (8 atoms, 7 bands, 636 irreducible k-points): 18 s on 4 vCPUs (AMD EPYC).", "Together these used 13 vCPU-minutes."]}}